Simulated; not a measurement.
{"formula": "K3OsO4(OH)2", "space_group": "P2_1/m", "property": "a calculation that gave no result", "of": {"calculation": "magnetocrystalline anisotropy", "settings": {"functional": "r2SCAN", "self-consistent": false}}, "method": {"name": "magnetocrystalline anisotropy, for the crystal as relaxed in r²SCAN", "program": "dft"}, "notes": ["The remaining notes are on the crystal's structure and ground state.", "The magnetic orders were compared without spin–orbit coupling, which is strong on Os, and can change which is lowest.", "r²SCAN can choose the wrong magnetic order, or give one to a crystal that really has none."], "caution": "The crystal's structure or ground state is in some doubt; see the notes after the results.", "structure": {"cell": {"a": 6.399, "b": 9.439, "c": 6.49, "beta": 117.56}, "sites": [["K", "2e", -0.0013, 0.25, 0.065], ["K", "4f", 0.2427, 0.5721, 0.5215], ["Os", "2e", 0.3943, 0.25, 0.8088], ["O", "2e", 0.1472, 0.25, 0.5255], ["O", "2e", 0.5221, 0.25, 0.116], ["O", "4f", 0.1802, 0.0843, 0.8448], ["O", "4f", 0.4279, 0.6121, 0.228], ["H", "4f", 0.2823, 0.0308, 0.9831]], "relaxed_in": "r²SCAN", "starting_structure": "a guess, made by putting other elements into another crystal's structure, and relaxing or resizing it with learned potentials"}, "ground_state": {"method": "r²SCAN", "program": "dft", "energy_above_hull_meV_per_atom": 0, "magnetic_order": "ferromagnetic", "kind_of_order_is_decided_in_this_method": false}, "notes_on_the_results": {"notes": ["The anisotropy is not settled, since second variation couldn't be solved, and self-consistent runs alone aren't made for an order of so low a symmetry. The finest k-mesh has 48 points, with a smearing of 0.05 eV.", "The remaining notes are on the crystal's structure and ground state.", "The magnetic order is undecided, since the lowest states are too close to rank with confidence.", "The gap depends on the order: in r²SCAN and on the same k-points, another state, with opposed spins and no net moment, has a gap that is 0.07 eV wider.", "Without a U, the gap in r²SCAN of a compound with moments on an open d shell can be several times too narrow."]}, "run_times": {"this_calculation": ["r²SCAN single point with force-theorem magnetic anisotropy, stopped by an error (24 atoms, 48 k-points, spin-polarised): 69 s on 16 vCPUs (Intel Xeon).", "r²SCAN single point (24 atoms, 48 k-points, spin-polarised): 19 s on 16 vCPUs (Intel Xeon).", "pymatgen, Ewald sums of magnetic dipoles: 1 s on 4 vCPUs (AMD EPYC).", "Together these used 24 vCPU-minutes."]}}